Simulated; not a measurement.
{"series": "Selective deposition: each precursor on a layer of OctPO₃H₂ [octylphosphonic acid] on amorphous Al₂O₃ with 7.2 OH per nm²", "what_changes": "the precursor", "about": "These values are gathered from the members' own records, and the series may have further members that aren't given here. A pair of members is compared in the methods that have both. The methods disagree on it if two put it in opposite orders, each by more than any stated margin, and it's otherwise too close to tell if one is within that margin. Signs are counted likewise. A percentage is null where the mean size is within the margin. Agreement between methods doesn't show that they're right.", "quantities": [{"quantity": "the whole precursor's adsorption energy on the full layer, in eV", "methods_and_checks": ["Plane-wave PAW DFT on slabs in the DFT code. Learned potentials proposed the structures, r²SCAN+rVV10 converged them, and any other method is a single point on those. Energies have no zero-point terms. Each member has the fastest of its searched reactions, by transition-state theory at 250 °C and 10 Pa, so the sort can change along the series. A product can fall back until its by-product leaves, or until a further step uses it up, which is assumed to take a second. An H atom that splits off an arriving molecule on a metal is assumed not to return. The layer is one packing in a small periodic cell, on an ideal slab, and a missing molecule repeats in every cell. A real layer has a range of gaps, and boundaries and dirt, and can spread aside to make room. A co-reactant can also change it, as by hydrolysing a silane's remaining ligands. So these numbers don't say whether a real film grows. No barrier in a layer has been checked against a measurement. Forty cases on layers were searched again, from another seed and with twice the effort. In r²SCAN+rVV10, 76 bound states moved by 0.06 eV on average (5% of the binding), and three were lower by 0.2 to 0.9 eV. 126 reactions' tops moved by 0.15 eV (13% of their mean distance from the gas's level): 12 were lower by 0.2 to 1.3 eV, and 14 higher by 0.2 to 1.0. So the fastest rate at 250 °C moved over a hundredfold on 17 of 75 faces. Both searches share their potentials and their rules for sites, and can miss the same path. These are calculated steps on ideal slabs, and no forecast of whether or where a film grows, even where the methods agree. A rule that we built on such steps called 22 of 50 published cases of selective deposition rightly (44%), where always saying “no selectivity” gets 25."], "members": [{"member": "MoCl₅ [molybdenum pentachloride]", "r²SCAN+rVV10": -0.58, "rev-vdW-DF2": -0.48, "optB88-vdW": -0.73, "HSE06-D3(BJ)": -0.62}, {"member": "MoO₂Cl₂ [dichlorodioxomolybdenum]", "r²SCAN+rVV10": -0.44, "rev-vdW-DF2": -0.34, "optB88-vdW": -0.51, "HSE06-D3(BJ)": -0.51, "ωB97M-V": -0.45}]}, {"quantity": "the energy of the fastest reaction's top on the full layer, from the reactants, in eV", "methods_and_checks": ["Plane-wave PAW DFT on slabs in the DFT code. Learned potentials proposed the structures, r²SCAN+rVV10 converged them, and any other method is a single point on those. Energies have no zero-point terms. Each member has the fastest of its searched reactions, by transition-state theory at 250 °C and 10 Pa, so the sort can change along the series. A product can fall back until its by-product leaves, or until a further step uses it up, which is assumed to take a second. An H atom that splits off an arriving molecule on a metal is assumed not to return. The layer is one packing in a small periodic cell, on an ideal slab, and a missing molecule repeats in every cell. A real layer has a range of gaps, and boundaries and dirt, and can spread aside to make room. A co-reactant can also change it, as by hydrolysing a silane's remaining ligands. So these numbers don't say whether a real film grows. No barrier in a layer has been checked against a measurement. Forty cases on layers were searched again, from another seed and with twice the effort. In r²SCAN+rVV10, 76 bound states moved by 0.06 eV on average (5% of the binding), and three were lower by 0.2 to 0.9 eV. 126 reactions' tops moved by 0.15 eV (13% of their mean distance from the gas's level): 12 were lower by 0.2 to 1.3 eV, and 14 higher by 0.2 to 1.0. So the fastest rate at 250 °C moved over a hundredfold on 17 of 75 faces. Both searches share their potentials and their rules for sites, and can miss the same path. These are calculated steps on ideal slabs, and no forecast of whether or where a film grows, even where the methods agree. A rule that we built on such steps called 22 of 50 published cases of selective deposition rightly (44%), where always saying “no selectivity” gets 25."], "members": [{"member": "MoCl₅ [molybdenum pentachloride]", "note": "[C₈H₁₈O₃P]H* + MoCl₅ → [C₈H₁₈O₃P]MoCl₄* + HCl, where the inhibitor's group is in square brackets. Its top is a constrained structure, and no saddle. Somewhere on its path other bonds changed too, or an inhibitor was pushed up.", "r²SCAN+rVV10": 2.03, "rev-vdW-DF2": 2.32, "optB88-vdW": 2.01, "HSE06-D3(BJ)": 2.19}, {"member": "MoO₂Cl₂ [dichlorodioxomolybdenum]", "note": "[C₈H₁₇O₃P]H* + MoO₂Cl₂ → [C₈H₁₇O₃P]MoO₂Cl* + HCl, where the inhibitor's group is in square brackets. Its top is a constrained structure, and no saddle. Somewhere on its path other bonds changed too, or an inhibitor was pushed up. Its products apart lie higher still.", "r²SCAN+rVV10": 0.7, "rev-vdW-DF2": 1.11, "optB88-vdW": 0.88, "HSE06-D3(BJ)": 0.79, "ωB97M-V": 0.62}]}, {"quantity": "the whole precursor's adsorption energy on the layer with one molecule missing, in eV", "methods_and_checks": ["Plane-wave PAW DFT on slabs in the DFT code. Learned potentials proposed the structures, r²SCAN+rVV10 converged them, and any other method is a single point on those. Energies have no zero-point terms. Each member has the fastest of its searched reactions, by transition-state theory at 250 °C and 10 Pa, so the sort can change along the series. A product can fall back until its by-product leaves, or until a further step uses it up, which is assumed to take a second. An H atom that splits off an arriving molecule on a metal is assumed not to return. The layer is one packing in a small periodic cell, on an ideal slab, and a missing molecule repeats in every cell. A real layer has a range of gaps, and boundaries and dirt, and can spread aside to make room. A co-reactant can also change it, as by hydrolysing a silane's remaining ligands. So these numbers don't say whether a real film grows. No barrier in a layer has been checked against a measurement. Forty cases on layers were searched again, from another seed and with twice the effort. In r²SCAN+rVV10, 76 bound states moved by 0.06 eV on average (5% of the binding), and three were lower by 0.2 to 0.9 eV. 126 reactions' tops moved by 0.15 eV (13% of their mean distance from the gas's level): 12 were lower by 0.2 to 1.3 eV, and 14 higher by 0.2 to 1.0. So the fastest rate at 250 °C moved over a hundredfold on 17 of 75 faces. Both searches share their potentials and their rules for sites, and can miss the same path. These are calculated steps on ideal slabs, and no forecast of whether or where a film grows, even where the methods agree. A rule that we built on such steps called 22 of 50 published cases of selective deposition rightly (44%), where always saying “no selectivity” gets 25."], "members": [{"member": "MoCl₅ [molybdenum pentachloride]", "r²SCAN+rVV10": -1.06, "rev-vdW-DF2": -0.91, "optB88-vdW": -1.27, "HSE06-D3(BJ)": -1.11}, {"member": "MoO₂Cl₂ [dichlorodioxomolybdenum]", "r²SCAN+rVV10": -0.96, "rev-vdW-DF2": -0.68, "optB88-vdW": -0.94, "HSE06-D3(BJ)": -0.92, "ωB97M-V": -1.12}]}, {"quantity": "the energy of the fastest reaction's top on the layer with one molecule missing, from the reactants, in eV", "methods_and_checks": ["Plane-wave PAW DFT on slabs in the DFT code. Learned potentials proposed the structures, r²SCAN+rVV10 converged them, and any other method is a single point on those. Energies have no zero-point terms. Each member has the fastest of its searched reactions, by transition-state theory at 250 °C and 10 Pa, so the sort can change along the series. A product can fall back until its by-product leaves, or until a further step uses it up, which is assumed to take a second. An H atom that splits off an arriving molecule on a metal is assumed not to return. The layer is one packing in a small periodic cell, on an ideal slab, and a missing molecule repeats in every cell. A real layer has a range of gaps, and boundaries and dirt, and can spread aside to make room. A co-reactant can also change it, as by hydrolysing a silane's remaining ligands. So these numbers don't say whether a real film grows. No barrier in a layer has been checked against a measurement. Forty cases on layers were searched again, from another seed and with twice the effort. In r²SCAN+rVV10, 76 bound states moved by 0.06 eV on average (5% of the binding), and three were lower by 0.2 to 0.9 eV. 126 reactions' tops moved by 0.15 eV (13% of their mean distance from the gas's level): 12 were lower by 0.2 to 1.3 eV, and 14 higher by 0.2 to 1.0. So the fastest rate at 250 °C moved over a hundredfold on 17 of 75 faces. Both searches share their potentials and their rules for sites, and can miss the same path. These are calculated steps on ideal slabs, and no forecast of whether or where a film grows, even where the methods agree. A rule that we built on such steps called 22 of 50 published cases of selective deposition rightly (44%), where always saying “no selectivity” gets 25."], "members": [{"member": "MoCl₅ [molybdenum pentachloride]", "note": "[C₈H₁₇O₃P]H* + MoCl₅ → [C₈H₁₇O₃P]MoCl₄* + HCl, where the inhibitor's group is in square brackets. Its top is a constrained structure, and no saddle. Somewhere on its path other bonds changed too, or an inhibitor was pushed up. Its products apart lie higher still.", "r²SCAN+rVV10": -0.73, "rev-vdW-DF2": -0.49, "optB88-vdW": -0.86, "HSE06-D3(BJ)": -0.62}, {"member": "MoO₂Cl₂ [dichlorodioxomolybdenum]", "note": "[C₈H₁₇O₃P]H* + MoO₂Cl₂ → [C₈H₁₇O₃P]MoO₂Cl* + HCl, where the inhibitor's group is in square brackets. Its top is a constrained structure, and no saddle. Somewhere on its path other bonds changed too, or an inhibitor was pushed up. Its products apart lie higher still.", "r²SCAN+rVV10": -0.39, "rev-vdW-DF2": -0.11, "optB88-vdW": -0.37, "HSE06-D3(BJ)": -0.29, "ωB97M-V": -0.45}]}]}